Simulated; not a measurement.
{"formula": "EuAt2", "space_group": "P-3m1", "property": "effective masses", "method": {"name": "r²SCAN+rVV10 without spin–orbit coupling or phonons, as the bare bands' conductivity masses, averaged over each edge's carriers at 300 K", "program": "The DFT code and BoltzTraP2 26.3.1"}, "notes": ["A carrier's mass is the harmonic mean over directions.", "The distance to the next band is the least at one k-point, among the states within 0.1 eV of the edge.", "Spin–orbit coupling on its heavy atoms can change the masses markedly.", "Spin–orbit coupling splits a degenerate valence top, and can make the holes' density-of-states mass lighter.", "The moments are held in their order, which a real crystal may have lost at 300 K. Another order, even of nearly the same energy, can halve or double a heavy mass.", "Values are capped at 50 mₑ. A heavier mass is only rough, and the interpolation's noise can make it far too light.", "The remaining notes are on the crystal's structure and ground state.", "Nearly all the compounds of At from which the hull is built are copies of like elements' compounds, so a missing competing phase is likelier than usual.", "r²SCAN puts Eu's filled 4f levels too high, which narrows the gap of a compound of divalent Eu or closes it, and its volume can be 5% too small. Spin–orbit coupling, left out unless a result names it, is strong in At. In our r²SCAN tests it raised four astatides' formation energies by 0.2 eV per At atom, lowered KAtF₄'s by as much, and narrowed the astatides' gaps by up to 0.9 eV.", "With spin–orbit coupling a gap in r²SCAN+rVV10 is usually too narrow, so it needn't be nearer the real one than the gap without.", "r²SCAN+rVV10 can choose the wrong magnetic order, or give one to a crystal that really has none."], "caution": "Some of these results are doubtful; see the notes after them.", "structure": {"cell": {"a": 4.7, "c": 7.25}, "sites": [["Eu", "1a", 0, 0, 0], ["At", "2d", "1/3", "2/3", 0.2664]], "relaxed_in": "r²SCAN+rVV10", "starting_structure": "a guess, made by putting other elements into another crystal's structure, with its cell estimated from like compounds, by learned potentials and a fit to DFT's volumes"}, "values": {"electron_mass_mₑ": 0.7, "electron_masses_by_direction_mₑ": {"in the ab plane": 0.47, "along c": "over 50"}, "electron_density_of_states_mass_mₑ": 2.8, "effective_density_of_conduction_states_at_300_K_per_cm3": 1.2e+20, "distance_to_the_next_conduction_band_of_its_spin_eV": 0.55, "hole_mass_mₑ": 17, "hole_masses_by_direction_mₑ": {"in the ab plane": 11, "along c": "over 50"}, "hole_density_of_states_mass_mₑ": 15, "effective_density_of_valence_states_at_300_K_per_cm3": 1.4e+21, "distance_to_the_next_valence_band_of_its_spin_eV": 0.0}, "ground_state": {"method": "r²SCAN+rVV10", "program": "dft", "energy_above_hull_meV_per_atom": 0, "magnetic_order": "antiferromagnetic", "kind_of_order_is_decided_in_this_method": false}, "notes_on_the_results": {"notes": ["Electrons: 0.47 mₑ in the ab plane and 180 along c, with a harmonic mean of 0.70. Their density-of-states mass, with all bands and valleys, is 2.79 mₑ. At the edge's own wavevector, the next band of its spin lies 0.60 eV higher. Among the states within 0.1 eV of the edge, that vertical distance falls to about 0.55 eV.", "Holes: 11.2 mₑ in the ab plane and 1900 along c, with a harmonic mean of 16.7. Their density-of-states mass, with all bands and valleys, is 14.9 mₑ. Two bands of one spin meet at the edge, to within 5 meV.", "The gap of these bands, 1.03 eV, is well under HSE06's, 2.99, so their edges may be other states than the real ones, or have other shapes.", "The magnetic cell is twice as large as the crystal's primitive cell. That folds the bands, so the next band can be the same one, brought from another wavevector.", "The remaining notes are on the crystal's structure and ground state.", "The magnetic order is undecided, since the lowest states are too close to rank with confidence.", "The gap depends on the order: in r²SCAN+rVV10 and on the same k-points, another state, with a net moment of 7.0 μB per formula unit, has a gap that is 0.08 eV narrower.", "At its size, the gap in r²SCAN+rVV10 is typically 20 to 40% too narrow, by our tests, and can be under half the real one."], "on_the_method": {"known_error": "We have no test on magnets or on bands as narrow as its holes', whose masses depend strongly on the functional, and whose real carriers often hop as small polarons."}}, "run_times": {"this_property": ["r²SCAN+rVV10 single point with band energies, 6 runs (6 atoms, 192 k-points, spin-polarised): from 25 s (bands at 255 k-points) to 87 s (bands at 320 k-points) on 16 vCPUs, summing to 5.2 min.", "BoltzTraP2, band interpolation and Boltzmann transport (6 atoms, 16 bands, 656 irreducible k-points): 20 s on 4 vCPUs (AMD EPYC).", "Together these used 85 vCPU-minutes."]}}